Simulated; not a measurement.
{"film": "amorphous In–Ga–Zn oxide (In:Ga:Zn = 2:1:1)", "defect": "one H in an oxygen vacancy", "series": "Single H atoms in oxygen vacancies in amorphous In–Ga–Zn oxide (In:Ga:Zn = 2:1:1), from site to site", "method": "Plane-wave PAW DFT in our DFT code, at the one k-point (¼, ¼, ¼) and at the film's own fixed lattice. r²SCAN found the structures, with the middle of a smooth cutoff at 330 eV in the searches and then at 540 eV. HSE06, DD-PBE0 and HISS are single points at those structures, at 510 eV. DD-PBE0 has 1/ε∞ = 0.267 of exact exchange, by the film's calculated ε∞, and HISS is a double range-separated hybrid. An even number of electrons was relaxed without spin, and then tested for a lower magnetic state in r²SCAN, but in the hybrids only at saddles with a narrow gap. \"HSE06, relaxed\" is no single point, but has each structure converged again in HSE06. At each charge DFT relaxed starting structures about the site, and for a full shell that stayed there a learned potential proposed more. The lowest form at the site was taken, which needn't be the lowest in the cell. Where hops were searched, it then settled, step by step, into any lower minimum that it reaches with its electrons kept, either over less than 0.2 eV or, if that minimum is no hop away, by a way no higher than its lowest hop. Values are for the settled form unless they say otherwise. Only forms with the H on metal were searched, and a hydroxyl beside trapped electrons may lie lower. Further electrons count as the defect's if a metal within 4.2 Å of the H has a good share of them, so their trap may be a new bond beside it. Some starts at −1 moved metals or an O by 1 to 3 Å to make room for one, and how fast such a form arises is unknown. The learned potential followed up only the first round of those starts, and only where that gave a new or lower form. A hop moves an O or H by over 1.5 Å to another site, or changes what an H is bonded to. It keeps any trapped electrons at every minimum and saddle on its way, and in r²SCAN has a barrier back of at least 0.15 eV. Its barrier is r²SCAN's highest saddle over the start, with no zero-point energy or correction for images. Where it has several, those within 0.1 eV of that one were tested too, and some lower ones, as where its prefactor is large. Its rate adds the waiting time over any of them that lengthens the wait by a quarter or more in some method. An untested one may still be the slowest. A rate is along that one way, and counts no time in any minimum but the start. A hop's end may fall further. A single hop may be undone, so these aren't the activation energies of diffusion. Climbing-image nudged elastic bands (NEBs) ran towards the likeliest neighbouring minima. A saddle was sought at each hump, and any that converged was relaxed down both sides, until saddles, or NEBs with no hump, joined the two ends, or a few rounds had run. The lowest hops found are given, with each sort of end in turn. Rates are from harmonic transition-state theory with quantum modes and no thermal expansion, times Skodje and Truhlar's tunnelling factor for a parabolic barrier. A prefactor is one saddle's rate divided by exp(−barrier/kT), so it includes the zero-point energy, which the barrier leaves out. Every method's rate has r²SCAN's prefactor, in which any other mode within 15 cm⁻¹ of zero counts as 15. The modes are the whole cell's, at the lower cutoff. Structures and charges are r²SCAN's. In, Ga and Zn count as bonded to O within 2.65, 2.35 and 2.5 Å, and to H within 2.45, 2.2 and 2.25. A bond to O is broken or made if it passes that by 0.15 Å on both sides. Coordinates are in Å from the O, the vacant site, the H or the middle of two H.", "film's_making": "The film is modelled by 8 cubic, periodic and stoichiometric cells of 171 atoms, with no surface and no hydrogen of their own. A learned potential cooled each from a melt, at 10 K/ps from 1,900 to 700 K, at no pressure. r²SCAN relaxed the cells to zero pressure, though a cube keeps a shear stress of about 1 GPa, and aged them: it put a vacancy (neutral, and +2) or a proton at each O, or a hydride beside each metal atom, relaxed, undid that and relaxed again, and kept any form that was over 0.04 eV lower with no O–O or metal–metal bond. A wider search can still find lower ones. A sputtered or ALD film isn't made so, and its structure may differ.", "known_errors": "At 34 sites r²SCAN's search was repeated with twice the effort and another seed. Of their 50 lowest barriers, 37 stayed within 0.05 eV. The rest moved by a median of 24%, and three several-fold, mostly as the defect began in another form. At the full cutoff and with opposite finite differences, 12 hops' r²SCAN prefactors moved by 0.08 of a decade (root mean square; 20%), but the harmonic approximation itself wasn't tested. Converged again in cells eight times as large, in r²SCAN at the lower cutoff, 61 barriers moved by 0.10 eV (root mean square; 12% of their mean), and most where the defect rearranges the film widely. Nine more had saddles whose filled level lay over r²SCAN's conduction edge or within 0.3 eV of it, and at least four of those ionised. Even with their electrons kept at the defect, the nine fell by 25% on average (17% in HSE06 at those structures), and two by over 75%. At the same structures, 31 r²SCAN barriers differed in VASP by 0.05 eV (root mean square; 6%). Against the RPA at the same structures, 36 barriers of defects with H were on average 12% lower in r²SCAN, and 7 to 8% in HSE06 and DD-PBE0, while HISS's scattered by 12%. For 24 of bare vacancies, the root mean square difference was 5% in HSE06 and DD-PBE0, 10% in r²SCAN and 14% in HISS.", "lab_check": "We found no measured barrier or rate that is known to be this defect's, so these values are unchecked. Models of films' anneals and transistors' drift that were built on like calculations have missed their tests against measurements.", "cell": {"atoms": "In36 Ga18 Zn18 O99", "side_Å": 13.11, "film's_density_g/cm³": 6.1}, "site": "cell 7, site 160 (Ga2Zn), an O that was chosen at random, apart from its cell's others", "charges": [{"charge": "+1", "start": {"vacant_O_site_in_the_perfect_film": {"its_metals_(and_how_many_O_each_has)": "Ga at 1.83 Å (4 O), Ga at 1.84 Å (4 O), Zn at 2.03 Å (5 O)", "Bader_charge_e": -1.31, "electron's_potential_energy_over_the_mean_at_O_eV": 0.05}, "hydrogen_is": "H on metal", "hydrogen": [{"nearest_O_Å": 2.552, "its_metals": "Ga at 1.62 Å (3 O), Zn at 1.99 Å (4 O)", "Bader_charge_e": -0.44}]}, "search": "36 relaxations at neighbouring places, 28 NEBs and 36 saddles", "ionising": "It can give electrons to the conduction band, as it becomes a hydroxyl. In r²SCAN the lowest such way found has its top 1.14 eV over the start. That is only an upper bound, and has no rate, since the band lies well over its true edge at this k-point.", "hops": [{"hop": "from H on metal to a hydroxyl", "saddles_on_the_way": 2, "H_moves_Å": [1.8], "film's_change": {"furthest_move": "Ga by 1.06 Å", "move_over_0.5_Å": "1 Ga", "bonds_broken": "1 Ga–O", "bonds_made": "1 In–O and 1 Zn–O"}, "saddle": {"its_unstable_mode_moves_most": "H", "hydrogen": [{"nearest_O_Å": 1.372, "next_O_Å": 2.42, "between_those_O_Å": 2.73, "nearest_O's_metals": "Ga at 1.89 Å (4 O), Zn at 2.00 Å (4 O), In at 2.12 Å (5 O)", "its_metals": "Ga at 1.90 Å (3 O), Ga at 1.91 Å (3 O)", "Bader_charge_e": -0.02}], "atoms_within_3.5_Å_of_the_moving_H_xyz": "H 0.00 0.00 0.00; O 0.52 0.98 -0.80; Ga 0.76 -1.56 0.78; Ga -1.39 0.40 1.24; O 0.04 1.61 1.81; O -2.08 -0.19 -1.32; Ga 0.42 2.59 0.19; O 2.29 -1.34 -0.29; Zn 2.28 0.35 -1.51; In -0.63 1.02 -2.57; O 1.46 -1.10 2.41; O -2.53 1.72 0.63; O -0.09 -3.22 0.51; Ga -2.60 -1.93 -1.29", "imaginary_wavenumber_cm⁻¹": 1264}, "end": {"hydrogen_is": "a hydroxyl", "hydrogen": [{"nearest_O_Å": 0.99, "next_O_Å": 2.5, "between_those_O_Å": 2.79, "nearest_O's_metals": "Ga at 1.94 Å (4 O), Zn at 2.09 Å (4 O), In at 2.16 Å (5 O)", "Bader_charge_e": 0.52}], "trapped_electrons": {"of_the_highest_filled_level": "Ga with 3 O has 15% (and gains 0.59 e), Ga with 3 O has 15% (and gains 0.59 e)", "closest_of_those_metals": "Ga–Ga at 2.77 Å, against 3.32 in the perfect film"}}, "end_over_the_start_eV": {"r²SCAN": 0.55, "HSE06": 0.56, "DD-PBE0": 0.58, "HISS": 0.77, "HSE06, relaxed": 0.57}, "barrier_eV": {"r²SCAN": 1.05, "HSE06": 1.17, "DD-PBE0": 1.21, "HISS": 1.45, "HSE06, relaxed": 1.17}, "barrier's_range_across_methods": {"eV": 0.39, "percent_of_their_mean": 33}, "zero-point_change_eV": -0.09, "rates": {"100 °C": {"prefactor_THz": 290.0, "log10_of_the_rate_per_second": {"r²SCAN": 0.3, "HSE06": -1.3, "DD-PBE0": -1.8, "HISS": -5.1, "HSE06, relaxed": -1.4}, "range_in_decades": 5.3, "H's_rate_over_D's": 3.6}, "250 °C": {"prefactor_THz": 90.0, "log10_of_the_rate_per_second": {"r²SCAN": 3.8, "HSE06": 2.7, "DD-PBE0": 2.3, "HISS": 0.0, "HSE06, relaxed": 2.6}, "range_in_decades": 3.8, "H's_rate_over_D's": 2.1}, "400 °C": {"prefactor_THz": 58.0, "log10_of_the_rate_per_second": {"r²SCAN": 5.9, "HSE06": 5.0, "DD-PBE0": 4.7, "HISS": 2.9, "HSE06, relaxed": 5.0}, "range_in_decades": 3.0, "H's_rate_over_D's": 1.8}}}, {"hop": "from H on metal to a hydroxyl", "saddles_on_the_way": 1, "H_moves_Å": [2.85], "film's_change": {"furthest_move": "Ga by 0.97 Å", "move_over_0.5_Å": "1 Ga and 1 In", "bonds_broken": "1 In–O and 1 Ga–O", "bonds_made": "1 In–O and 1 Ga–O"}, "saddle": {"its_unstable_mode_moves_most": "H", "hydrogen": [{"nearest_O_Å": 1.356, "next_O_Å": 2.82, "between_those_O_Å": 3.77, "nearest_O's_metals": "Ga at 1.94 Å (5 O), Zn at 2.10 Å (4 O), In at 2.14 Å (5 O)", "its_metals": "Ga at 1.68 Å (3 O), Zn at 2.01 Å (4 O)", "Bader_charge_e": 0.01}], "atoms_within_3.5_Å_of_the_moving_H_xyz": "H 0.00 0.00 0.00; O -0.33 -1.31 0.04; Ga 0.91 1.41 0.16; Zn -1.59 -0.12 1.22; Ga -0.16 -1.95 -1.78; O 2.52 1.01 -0.76; O 1.72 1.43 1.85; O -0.72 -0.16 2.87; O -1.17 -0.46 -2.71; O -2.98 -0.26 -0.04; Ga -2.49 0.35 -1.69; O 1.72 -1.85 -1.93; In 0.02 -3.06 1.22; O 0.75 3.06 -1.10; O -2.00 2.10 -1.71", "imaginary_wavenumber_cm⁻¹": 1040}, "end": {"hydrogen_is": "a hydroxyl", "hydrogen": [{"nearest_O_Å": 0.971, "next_O_Å": 2.37, "between_those_O_Å": 2.7, "nearest_O's_metals": "Ga at 2.03 Å (5 O), In at 2.19 Å (5 O), Zn at 2.25 Å (4 O)", "Bader_charge_e": 0.59}], "trapped_electrons": {"of_the_highest_filled_level": "Ga with 3 O has 23% (and gains 0.76 e), Zn with 4 O has 16% (and gains 0.28 e)", "closest_of_those_metals": "Ga–Zn at 2.46 Å, against 2.79 in the perfect film"}}, "end_over_the_start_eV": {"r²SCAN": 0.28, "HSE06": 0.35, "DD-PBE0": 0.38, "HISS": 0.63, "HSE06, relaxed": 0.35}, "barrier_eV": {"r²SCAN": 1.37, "HSE06": 1.47, "DD-PBE0": 1.5, "HISS": 1.7, "HSE06, relaxed": 1.48}, "barrier's_range_across_methods": {"eV": 0.34, "percent_of_their_mean": 22}, "zero-point_change_eV": -0.07, "rates": {"100 °C": {"prefactor_THz": 57.0, "log10_of_the_rate_per_second": {"r²SCAN": -4.7, "HSE06": -6.1, "DD-PBE0": -6.5, "HISS": -9.2, "HSE06, relaxed": -6.3}, "range_in_decades": 4.5, "H's_rate_over_D's": 2.8}, "250 °C": {"prefactor_THz": 25.0, "log10_of_the_rate_per_second": {"r²SCAN": 0.2, "HSE06": -0.8, "DD-PBE0": -1.1, "HISS": -3.0, "HSE06, relaxed": -0.9}, "range_in_decades": 3.2, "H's_rate_over_D's": 1.9}, "400 °C": {"prefactor_THz": 18.0, "log10_of_the_rate_per_second": {"r²SCAN": 3.0, "HSE06": 2.2, "DD-PBE0": 2.0, "HISS": 0.5, "HSE06, relaxed": 2.1}, "range_in_decades": 2.5, "H's_rate_over_D's": 1.7}}}, {"hop": "H moves among the metals", "saddles_on_the_way": 3, "at_the_highest": "a rearrangement on the way", "H_moves_Å": [3.75], "film's_change": {"furthest_move": "O by 1.32 Å", "move_over_0.5_Å": "9 O, 1 In, 2 Zn and 1 Ga", "bonds_broken": "4 In–O and 2 Zn–O", "bonds_made": "5 In–O and 4 Zn–O"}, "saddle": {"its_unstable_mode_moves_most": "Ga", "hydrogen": [{"nearest_O_Å": 2.37, "its_metals": "In at 1.88 Å (5 O), In at 1.93 Å (5 O)", "Bader_charge_e": -0.45}], "moving_O's_metals": "Ga at 1.79 Å (3 O), Zn at 2.06 Å (4 O), Ga at 2.08 Å (5 O), In at 2.65 Å (5 O)", "atoms_within_3.5_Å_of_the_moving_O_xyz": "O 0.00 0.00 0.00; Ga 1.29 1.19 0.36; Zn -1.59 0.49 1.21; Ga -0.09 -1.08 -1.77; O -0.89 -2.40 -0.63; In 0.00 -2.28 1.34; O 1.78 -1.03 -1.93; O -2.91 0.30 -0.09; O -1.16 0.23 -2.70; O -0.84 0.06 2.89; O 1.46 1.91 1.98; O 2.61 1.61 -0.77; Ga -2.51 1.04 -1.70; O 1.63 -1.43 2.38", "imaginary_wavenumber_cm⁻¹": 38}, "end": {"hydrogen_is": "H on metal", "hydrogen": [{"nearest_O_Å": 2.498, "its_metals": "In at 1.88 Å (5 O), In at 1.95 Å (5 O)", "Bader_charge_e": -0.45}]}, "end_over_the_start_eV": {"r²SCAN": 0.9, "HSE06": 0.91, "DD-PBE0": 0.91, "HISS": 0.99, "HSE06, relaxed": 0.91}, "barrier_eV": {"r²SCAN": 1.45, "HSE06": 1.53, "DD-PBE0": 1.54, "HISS": 1.7, "HSE06, relaxed": 1.52}, "barrier's_range_across_methods": {"eV": 0.26, "percent_of_their_mean": 16}, "zero-point_change_eV": -0.03, "rates": {"100 °C": {"prefactor_THz": 24.0, "log10_of_the_rate_per_second": {"r²SCAN": -6.2, "HSE06": -7.3, "DD-PBE0": -7.5, "HISS": -9.6, "HSE06, relaxed": -7.2}, "range_in_decades": 3.4, "H's_rate_over_D's": 1.1}, "250 °C": {"prefactor_THz": 21.0, "log10_of_the_rate_per_second": {"r²SCAN": -0.6, "HSE06": -1.4, "DD-PBE0": -1.5, "HISS": -3.1, "HSE06, relaxed": -1.3}, "range_in_decades": 2.5, "H's_rate_over_D's": 1.0}, "400 °C": {"prefactor_THz": 21.0, "log10_of_the_rate_per_second": {"r²SCAN": 2.5, "HSE06": 1.9, "DD-PBE0": 1.8, "HISS": 0.6, "HSE06, relaxed": 1.9}, "range_in_decades": 1.9, "H's_rate_over_D's": 1.0}}}, {"hop": "H moves among the metals", "saddles_on_the_way": 1, "H_moves_Å": [4.34], "film's_change": {"furthest_move": "Ga by 1.23 Å", "move_over_0.5_Å": "1 Ga", "bonds_broken": "1 In–O"}, "saddle": {"its_unstable_mode_moves_most": "H", "hydrogen": [{"nearest_O_Å": 1.769, "its_metals": "Ga at 1.50 Å (2 O)", "Bader_charge_e": -0.19}], "atoms_within_3.5_Å_of_the_moving_H_xyz": "H 0.00 0.00 0.00; Ga 0.99 1.09 0.28; O -1.54 -0.81 -0.32; O 0.91 -1.10 -2.19; Ga -0.99 -1.29 -2.10; O 0.77 -1.48 2.07; In -0.80 -2.39 0.88; Zn -2.49 0.39 0.86; O 2.00 1.71 -1.08; O 0.99 1.99 1.81; O -1.60 0.35 2.50; In 0.40 0.41 3.19; Zn 1.81 0.49 -2.83", "imaginary_wavenumber_cm⁻¹": 135}, "end": {"hydrogen_is": "H on metal", "hydrogen": [{"nearest_O_Å": 2.396, "its_metals": "Ga at 1.57 Å (3 O), Zn at 1.99 Å (4 O)", "Bader_charge_e": -0.4}]}, "end_over_the_start_eV": {"r²SCAN": 0.31, "HSE06": 0.31, "DD-PBE0": 0.31, "HISS": 0.33, "HSE06, relaxed": 0.3}, "barrier_eV": {"r²SCAN": 2.15, "HSE06": 2.19, "DD-PBE0": 2.19, "HISS": 2.24, "HSE06, relaxed": 2.18}, "barrier's_range_across_methods": {"eV": 0.09, "percent_of_their_mean": 4}, "zero-point_change_eV": 0.01, "rates": {"100 °C": {"prefactor_THz": 2.8, "log10_of_the_rate_per_second": {"r²SCAN": -16.6, "HSE06": -17.1, "DD-PBE0": -17.2, "HISS": -17.8, "HSE06, relaxed": -17.0}, "range_in_decades": 1.2, "H's_rate_over_D's": 1.0}, "250 °C": {"prefactor_THz": 3.3, "log10_of_the_rate_per_second": {"r²SCAN": -8.2, "HSE06": -8.5, "DD-PBE0": -8.6, "HISS": -9.1, "HSE06, relaxed": -8.5}, "range_in_decades": 0.9, "H's_rate_over_D's": 1.0}, "400 °C": {"prefactor_THz": 3.7, "log10_of_the_rate_per_second": {"r²SCAN": -3.6, "HSE06": -3.8, "DD-PBE0": -3.8, "HISS": -4.2, "HSE06, relaxed": -3.8}, "range_in_decades": 0.7, "H's_rate_over_D's": 1.0}}}]}], "note_on_the_runs": "A run of rough relaxations has up to four, with the time of all and the steps of the longest.", "run_times": ["rough r²SCAN relaxations of a search, in our DFT code, 9 runs (171 atoms): 349 to 666 s each on 8 vCPUs (AMD EPYC).", "rough r²SCAN bands, with their saddles and descents, in our DFT code, 28 runs (171 atoms): 190 to 1,941 s each on 8 vCPUs (AMD EPYC, Intel Xeon).", "r²SCAN saddle search and single point, in our DFT code, 5 runs (171 atoms): 187 to 427 s each on 8 vCPUs (AMD EPYC, Intel Xeon).", "single points in HSE06, DD-PBE0, HISS, with the search for lower states, in our DFT code, 6 runs (171 atoms): 40 to 129 s each on one H200.", "HSE06 saddle search and single point, in our DFT code, 3 runs (171 atoms): 35 to 37 s each on one H200.", "r²SCAN relaxation and single point, in our DFT code, 4 runs (171 atoms): 231 to 306 s each on 8 vCPUs (AMD EPYC, Intel Xeon).", "HSE06 relaxation and single point, in our DFT code, 3 runs (171 atoms): 25 to 26 s each on one H200.", "the whole cell's rough r²SCAN force constants, by finite differences, in our DFT code, 4 runs (171 atoms): 174 to 210 s each on one H200.", "single points in HSE06, DD-PBE0, HISS, with the search for lower states, in our DFT code, 2 runs (171 atoms): 39 to 43 s each on one H100.", "HSE06 saddle search and single point, in our DFT code (171 atoms): 31 s on one H100.", "HSE06 relaxation and single point, in our DFT code (171 atoms): 28 s on one H100.", "the whole cell's rough r²SCAN force constants, by finite differences, in our DFT code (171 atoms): 188 s on one H100."]}